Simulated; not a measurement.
{"material": "amorphous Si₉₁Mg₉ oxynitride with 16% N", "family": "silicate, aluminate and oxynitride glasses", "design": {"Al": 0, "Mg": 9, "Sr": 0, "La": 0, "Y": 0, "Sc": 0, "Ta": 0, "Ti": 0, "nitrogen": 16}, "nominal_atomic_percent": {"Si": 32.87, "Mg": 3.25, "O": 53.66, "N": 10.22}, "method": "One small cell of this glass, which a learned potential quenched from the melt. r²SCAN in the DFT code relaxed the atoms without spin, in a cell whose volume the potential had set, and HSE06 was run on the result. A gap lies between a cell's highest filled and lowest empty levels at Γ, so tail and defect states count. The formation energy is from the elements' crystals and O₂ and N₂ molecules, with no correction. The quench is many orders of magnitude faster than any real melt's, and the glass has no hydrogen or pores, so a deposited film may be denser or lighter. This composition may crystallise, unmix or lose nitrogen when it is really melted.", "check_against_measurements": "None of these values has been checked against measurements.", "atoms_in_the_cell": {"Mg": 3, "N": 8, "O": 43, "Si": 26}, "shows_crystalline_order": false, "formation_energy_ev_per_atom": -2.558, "r2scan_gap_ev": 4.474, "hse06_gap_ev": 5.418, "relaxation": {"converged": true, "steps": 5, "energy_change_ev": -0.08, "largest_force_left_ev_per_angstrom": 0.059}, "structure_from_the_learned_potential": {"cubic_cell_side_angstrom": 10.284, "positions_angstrom": {"Mg": [[5.13, 5.619, 4.452], [3.957, 8.79, 9.555], [2.417, 6.031, 10.104]], "N": [[8.853, 8.089, 0.532], [1.57, 4.185, 10.017], [3.185, 5.997, 4.932], [2.393, 2.336, 1.871], [5.917, 7.999, 10.188], [5.234, 2.016, 6.65], [8.583, 8.146, 5.816], [3.412, 7.695, 1.089]], "O": [[9.965, 2.753, 2.178], [1.923, 1.657, 9.273], [6.358, 3.871, 0.296], [5.351, 9.539, 6.613], [7.628, 1.977, 1.489], [7.869, 7.087, 8.359], [4.222, 8.451, 4.536], [0.918, 1.605, 4.199], [8.509, 5.458, 6.21], [5.33, 4.319, 8.168], [4.455, 5.608, 0.053], [1.913, 7.89, 3.477], [1.905, 9.624, 8.326], [6.768, 9.395, 4.374], [2.061, 8.227, 6.089], [7.787, 6.367, 3.907], [9.072, 9.165, 3.072], [7.588, 3.274, 7.371], [3.978, 3.034, 10.034], [6.148, 7.116, 5.629], [3.791, 1.559, 4.215], [5.914, 4.348, 5.578], [9.477, 0.476, 0.822], [4.598, 0.225, 8.935], [9.398, 2.914, 9.959], [2.623, 7.261, 8.582], [0.877, 6.676, 1.266], [9.022, 0.44, 5.184], [0.072, 7.922, 7.801], [3.893, 4.02, 3.44], [9.721, 5.651, 9.674], [0.967, 9.154, 1.474], [6.838, 4.15, 2.831], [8.577, 5.671, 1.615], [2.855, 3.418, 5.793], [1.333, 4.125, 3.725], [10.128, 4.043, 7.768], [5.857, 6.428, 2.205], [9.433, 3.019, 5.521], [0.608, 1.221, 6.87], [3.128, 0.935, 6.812], [8.09, 9.393, 8.516], [5.185, 2.197, 2.079]], "Si": [[9.587, 6.547, 0.704], [1.917, 7.889, 1.865], [1.657, 8.138, 7.657], [1.063, 2.688, 2.963], [0.027, 4.156, 9.38], [2.406, 2.799, 0.106], [3.786, 2.106, 5.739], [3.816, 2.474, 2.842], [9.142, 2.03, 0.985], [7.772, 6.667, 5.476], [4.837, 0.546, 7.436], [6.046, 3.533, 6.913], [9.618, 9.311, 1.51], [7.501, 8.178, 9.606], [5.625, 8.667, 5.279], [1.8, 0.873, 7.887], [2.694, 4.497, 4.537], [4.983, 7.0, 0.887], [8.904, 3.97, 6.729], [2.818, 7.599, 4.785], [10.143, 1.571, 5.447], [6.48, 3.045, 1.685], [7.302, 5.676, 2.558], [8.411, 9.369, 4.565], [5.034, 4.194, 9.725], [8.785, 8.217, 7.551]]}}, "structure_relaxed_by_dft": {"cubic_cell_side_angstrom": 10.284, "positions_angstrom": {"Mg": [[5.106, 5.606, 4.495], [3.924, 8.783, 9.543], [2.407, 6.024, 10.105]], "N": [[8.858, 8.085, 0.514], [1.559, 4.172, 10.047], [3.157, 5.998, 4.929], [2.42, 2.324, 1.867], [5.918, 7.983, 10.172], [5.233, 2.026, 6.685], [8.572, 8.161, 5.819], [3.405, 7.694, 1.108]], "O": [[9.996, 2.729, 2.134], [1.935, 1.68, 9.247], [6.369, 3.887, 0.319], [5.344, 9.536, 6.615], [7.64, 1.963, 1.488], [7.876, 7.069, 8.355], [4.217, 8.426, 4.54], [0.892, 1.575, 4.175], [8.512, 5.458, 6.208], [5.357, 4.322, 8.18], [4.447, 5.613, 0.06], [1.883, 7.9, 3.495], [1.889, 9.633, 8.328], [6.757, 9.401, 4.369], [2.056, 8.229, 6.103], [7.798, 6.368, 3.9], [9.056, 9.207, 3.061], [7.609, 3.279, 7.374], [3.994, 3.043, 10.047], [6.147, 7.114, 5.629], [3.826, 1.57, 4.227], [5.92, 4.335, 5.586], [9.476, 0.464, 0.784], [4.595, 0.206, 8.939], [9.371, 2.921, 9.931], [2.602, 7.284, 8.607], [0.879, 6.672, 1.28], [8.993, 0.455, 5.196], [0.059, 7.929, 7.82], [3.897, 4.016, 3.448], [9.735, 5.656, 9.665], [0.965, 9.162, 1.487], [6.861, 4.141, 2.841], [8.575, 5.662, 1.596], [2.854, 3.432, 5.789], [1.327, 4.097, 3.709], [10.151, 4.052, 7.76], [5.857, 6.418, 2.213], [9.448, 3.028, 5.515], [0.598, 1.228, 6.858], [3.132, 0.932, 6.794], [8.069, 9.384, 8.527], [5.209, 2.189, 2.083]], "Si": [[9.601, 6.55, 0.699], [1.909, 7.895, 1.883], [1.644, 8.15, 7.667], [1.074, 2.662, 2.949], [0.027, 4.158, 9.379], [2.427, 2.798, 0.099], [3.788, 2.128, 5.752], [3.843, 2.472, 2.844], [9.148, 2.021, 0.957], [7.774, 6.674, 5.478], [4.824, 0.545, 7.445], [6.063, 3.532, 6.925], [9.616, 9.309, 1.495], [7.488, 8.16, 9.593], [5.622, 8.67, 5.281], [1.801, 0.878, 7.868], [2.678, 4.498, 4.517], [4.987, 7.016, 0.893], [8.918, 3.971, 6.728], [2.798, 7.6, 4.795], [10.137, 1.572, 5.435], [6.507, 3.044, 1.693], [7.306, 5.673, 2.549], [8.399, 9.38, 4.557], [5.051, 4.214, 9.736], [8.775, 8.218, 7.559]]}}, "run_times": ["a learned potential's quench at 7 K/ps in LAMMPS, 4 melts to a run, 4 runs (396 to 404 atoms): 5,007 to 5,083 s each on 4 vCPUs (AMD EPYC).", "a learned potential's quench of 6 small cells in LAMMPS (80 atoms): 309 s on 4 vCPUs (AMD EPYC).", "r²SCAN relaxation, 6 runs (78 to 80 atoms): 28 to 64 s each on 16 vCPUs (AMD EPYC, Intel Xeon).", "r²SCAN single point, 6 runs (78 to 80 atoms): 4 to 19 s each on 16 vCPUs (AMD EPYC, Intel Xeon).", "HSE06 single point, 6 runs (78 to 80 atoms): 11 to 39 s each on 16 vCPUs (AMD EPYC, Intel Xeon)."]}